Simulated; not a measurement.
{"formula": "CuInAt4", "space_group": "I-4", "property": "orbital make-up of the electronic states", "method": {"name": "r²SCAN+rVV10, with Löwdin's projections of the states", "program": "our DFT code", "known_error": "In our tests on 61 crystals, our DFT code and VASP agreed within 0.05 eV on a centre and 1 point on a share nine times in ten, but another choice of orbitals often changes a share by 10 to 60% of itself, and typically moves a centre by 0.1 eV, or by 0.3 for an early metal's d and 0.7 for a metal's p."}, "notes": ["Our DFT code projects the states on free atoms' orbitals, made orthogonal by Löwdin's method, and our own script averages over energy, so counts and shares are approximate.", "A shell's centre is the mean energy of the middle 80% of its filled states, over all its element's atoms, and its marks are the means around their 10% and 90% points. Its count includes its share of the bonds, so a formally empty shell has one too.", "Energies are from the valence-band top, and states are counted down to −12 eV, or −17 for In 5s, In 5p and At 6p. A shell may have gaps between its marks, so its centre is a mean and needn't be a level. Weight in a distant band can pull a mark far out, and the centre too.", "The shares of the highest filled and the lowest empty state are means over any states that are degenerate with them. Those within 0.3 eV can differ, since a flatter band nearby can outweigh that state.", "The rest of the states lies in shells that aren't named, such as most elements' outer s, or in no orbital, as between the atoms. Most metals' empty p shells aren't projected on, so their neighbours' counts and shares take in part of that weight.", "These states are calculated without spin–orbit coupling, which would split At 6p and In 5p, and could mix or swap the make-up of the band edges.", "The remaining notes are on the crystal's structure and ground state.", "Nearly all the compounds of At from which the hull is built are copies of like elements' compounds, so a missing competing phase is likelier than usual.", "Spin–orbit coupling, left out unless a result names it, is strong in At. In our r²SCAN tests it raised four astatides' formation energies by 0.2 eV per At atom, lowered KAtF₄'s by as much, and narrowed the astatides' gaps by up to 0.9 eV.", "The ground state's two gaps alone don't show whether spin–orbit coupling has inverted the bands.", "With spin–orbit coupling a gap in r²SCAN+rVV10 is usually too narrow, unless the bands are inverted, so it needn't be nearer the real one than the gap without."], "caution": "The crystal's structure or ground state is in some doubt; see the notes after the results.", "structure": {"cell": {"a": 6.282, "c": 12.231}, "sites": [["Cu", "2a", 0, 0, 0], ["In", "2c", 0, 0.5, 0.25], ["At", "8g", 0.2407, 0.2689, 0.8825]], "relaxed_in": "r²SCAN+rVV10", "starting_structure": "a guess, made by putting other elements into another crystal's structure, with its cell estimated from like compounds, by learned potentials and a fit to DFT's volumes"}, "values": {"filled_shells": {"Cu 3d": {"electrons_per_atom": 9.9, "centre_eV": -1.18, "lower_mark_eV": -2.6, "upper_mark_eV": -0.3}, "In 5s": {"electrons_per_atom": 1.2, "centre_eV": -5.92, "lower_mark_eV": -10.2, "upper_mark_eV": -4.2}, "In 5p": {"electrons_per_atom": 1.6, "centre_eV": -4.92, "lower_mark_eV": -14.9, "upper_mark_eV": -1.6}, "At 6p": {"electrons_per_atom": 5.2, "centre_eV": -2.37, "lower_mark_eV": -4.2, "upper_mark_eV": -0.6}}, "shares_within_0.3_eV_of_the_valence_band_top_percent": {"At 6p": 54, "Cu 3d": 44, "In 5p": 1, "the rest": 2}, "shares_within_0.3_eV_of_the_conduction_band_bottom_percent": {"At 6p": 50, "In 5s": 35, "Cu 3d": 2, "In 5p": 1, "the rest": 12}, "shares_of_the_highest_filled_state_percent": {"At 6p": 63, "Cu 3d": 36, "the rest": 1}, "shares_of_the_lowest_empty_state_percent": {"At 6p": 45, "In 5s": 37, "Cu 3d": 1, "the rest": 17}}, "ground_state": {"method": "r²SCAN+rVV10", "program": "our DFT code", "energy_above_hull_meV_per_atom": 0, "magnetic_order": "none"}, "notes_on_the_results": {"notes": ["The remaining notes are on the crystal's structure and ground state.", "At its size, the gap in r²SCAN+rVV10 is typically 20 to 40% too narrow, by our tests, and can be under half the real one."]}, "run_times": {"this_property": ["Our DFT code, r²SCAN+rVV10 single point with density of states (6 atoms, 6×6×6 k-mesh, 10×10×10 k-mesh for the density of states): 49 s on 16 vCPUs (Intel Xeon)."]}}